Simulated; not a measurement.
{"series": "Pairs of vanadium on a site of Si with a defect on a site of Si in 4H-SiC, at the charge 0", "what_changes": "the partner", "about": "These values are gathered from the members' own records, and the series may have further members that aren't given here. A pair of members is compared in the methods that have both. The methods disagree on it if two put it in opposite orders, each by more than any stated margin, and it's otherwise too close to tell if one is within that margin. Signs are counted likewise. A percentage is null where the mean size is within the margin. Agreement between methods doesn't show that they're right.", "quantities": [{"quantity": "the relaxation volume, in Å³", "methods_and_checks": ["Plane-wave PAW DFT, from supercells' stresses, with each method on its own lattice. Against measurements, and as a share of their mean size, HSE06 missed the volumes of 12 dopants in Si, Ge, GaAs and diamond by 20% on average, the pressure shifts of 16 levels in Si, Ge, GaAs and InP by 19%, and the traceless dipoles of 6 defects in Si and diamond by 26%, with every clear sign right. Most of those levels' shifts are largely the band's own. No other host was checked, and so no oxide or nitride."], "members": [{"member": "Al on a site of Si", "HSE06": 5.3, "DD-r²SCAN": 5.4, "r²SCAN": 5.5}, {"member": "As on a site of Si", "HSE06": 7.8, "DD-r²SCAN": 7.9, "r²SCAN": 7.9}, {"member": "B on a site of Si", "HSE06": -4.8, "DD-r²SCAN": -4.5, "r²SCAN": -4.4}, {"member": "Be on a site of Si", "HSE06": 1.3, "DD-r²SCAN": 1.6, "r²SCAN": 1.3}, {"member": "C on a site of Si", "HSE06": -6.7, "DD-r²SCAN": -6.3, "r²SCAN": -6.3}, {"member": "Ga on a site of Si", "HSE06": 6.1, "DD-r²SCAN": 6.1, "r²SCAN": 6.2}, {"member": "Mg on a site of Si", "HSE06": 9.3, "DD-r²SCAN": 9.4, "r²SCAN": 9.5}, {"member": "P on a site of Si", "HSE06": 3.2, "DD-r²SCAN": 3.4, "r²SCAN": 3.2}, {"member": "Sc on a site of Si", "HSE06": 11.3, "DD-r²SCAN": 11.5, "r²SCAN": 11.5, "HSEsol": 10.8}], "agreement": {"margin": 0.7, "all methods": {"on_each_member's_sign": {"agree": 9, "disagree": 0}, "on_each_pair's_order": {"agree": 35, "disagree": 0, "too_close_to_tell": 1}}, "DD-r²SCAN against HSE06": {"on_each_member's_sign": {"agree": 9, "disagree": 0}, "on_each_pair's_order": {"agree": 35, "disagree": 0, "too_close_to_tell": 1}, "mean_difference": 0.189, "mean_absolute_difference_as_percent_of_the_mean_size": 3.0, "mean_absolute_difference_in_changes_between_members_as_percent_of_their_mean_size": 2.1}, "r²SCAN against HSE06": {"on_each_member's_sign": {"agree": 9, "disagree": 0}, "on_each_pair's_order": {"agree": 35, "disagree": 0, "too_close_to_tell": 1}, "mean_difference": 0.178, "mean_absolute_difference_as_percent_of_the_mean_size": 2.9, "mean_absolute_difference_in_changes_between_members_as_percent_of_their_mean_size": 2.4}}}]}